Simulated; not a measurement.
{"series": "Diffusion of Ag along interfaces of Mo (bcc)", "what_changes": "the liner or cap", "about": "These values are gathered from the members' own records, and the series may have further members that aren't given here. A pair of members is compared in the methods that have both. The methods disagree on it if two put it in opposite orders, each by more than any stated margin, and it's otherwise too close to tell if one is within that margin. Signs are counted likewise. A percentage is null where the mean size is within the margin. Agreement between methods doesn't show that they're right.", "quantities": [{"quantity": "activation energy in the easiest direction, in eV", "methods_and_checks": ["r²SCAN forms and saddles in the DFT code, from a learned potential's search, with the other methods as single points on those structures, scaled to their own lattices. They're at 0 K, with one defect in a small periodic cell. Each activation energy counts from the lowest state in its own cell, so an interface that binds the mover can have a higher one than the crystal and still carry more. H, B, C, N and O were made to travel only as interstitials. Guests weren't tried inside the liner or cap. This sort missed its lab check, of activation energies along wires' interfaces. Differences between liners or caps were off by 0.39 eV, or 128% of their measured size. Real liners and caps are often amorphous, and ours are crystals."], "members": [{"member": "coincidence interface of Mo(001) with TiN(001)", "note": "For Ag as an interstitial, or on a site beside an interstitial Mo atom, at the interface: at its highest point in either direction the two sides have sheared by 0.4 Å, which one defect couldn't do to a wide interface, so that barrier may depend on the cell's width.", "r²SCAN": 3.24, "PBEsol": 3.32, "RPBE": 2.89}, {"member": "coincidence interface of Mo(110) with Ti-terminated TiN(111)", "note": "For Ag as an interstitial, or on a site beside an interstitial Mo atom, at the interface: in this narrow cell it can travel through its periodic image, by a closed row of displaced atoms or by leaving a part of itself behind, which is no lone defect's route. Such forms, and the hops whose proposed paths do so, were set aside. ", "r²SCAN": 3.92, "PBEsol": 3.75, "RPBE": 3.49}, {"member": "coincidence interface of Mo(110) with β-Si3N4(0001)", "note": "For Ag as an interstitial, or on a site beside an interstitial Mo atom, at the interface: it probably lies lower just beyond the searched zone, so it may not stay at the interface.", "r²SCAN": 4.08, "PBEsol": 3.85, "RPBE": 3.74}], "agreement": {"margin": 0.05, "all methods": {"on_each_member's_sign": {"agree": 3, "disagree": 0}, "on_each_pair's_order": {"agree": 3, "disagree": 0}}, "PBEsol against r²SCAN": {"on_each_member's_sign": {"agree": 3, "disagree": 0}, "on_each_pair's_order": {"agree": 3, "disagree": 0}, "mean_difference": -0.107, "mean_absolute_difference_as_percent_of_the_mean_size": 4.3, "mean_absolute_difference_in_changes_between_members_as_percent_of_their_mean_size": 36.9}, "RPBE against r²SCAN": {"on_each_member's_sign": {"agree": 3, "disagree": 0}, "on_each_pair's_order": {"agree": 3, "disagree": 0}, "mean_difference": -0.373, "mean_absolute_difference_as_percent_of_the_mean_size": 10.0, "mean_absolute_difference_in_changes_between_members_as_percent_of_their_mean_size": 10.7}}}, {"quantity": "segregation energy of the lowest state, in eV (negative where it's bound)", "methods_and_checks": ["r²SCAN forms and saddles in the DFT code, from a learned potential's search, with the other methods as single points on those structures, scaled to their own lattices. They're at 0 K, with one defect in a small periodic cell. Each activation energy counts from the lowest state in its own cell, so an interface that binds the mover can have a higher one than the crystal and still carry more. H, B, C, N and O were made to travel only as interstitials. Guests weren't tried inside the liner or cap. This sort missed its lab check, of activation energies along wires' interfaces. Differences between liners or caps were off by 0.39 eV, or 128% of their measured size. Real liners and caps are often amorphous, and ours are crystals."], "members": [{"member": "coincidence interface of Mo(001) with TiN(001)", "note": "For Ag as an interstitial, or on a site beside an interstitial Mo atom, at the interface: at its highest point in either direction the two sides have sheared by 0.4 Å, which one defect couldn't do to a wide interface, so that barrier may depend on the cell's width.", "r²SCAN": -2.3, "PBEsol": -2.23, "RPBE": -2.09}, {"member": "coincidence interface of Mo(110) with Ti-terminated TiN(111)", "note": "For Ag as an interstitial, or on a site beside an interstitial Mo atom, at the interface: in this narrow cell it can travel through its periodic image, by a closed row of displaced atoms or by leaving a part of itself behind, which is no lone defect's route. Such forms, and the hops whose proposed paths do so, were set aside. ", "r²SCAN": -0.69, "PBEsol": -0.67, "RPBE": -0.65}, {"member": "coincidence interface of Mo(110) with β-Si3N4(0001)", "note": "For Ag as an interstitial, or on a site beside an interstitial Mo atom, at the interface: it probably lies lower just beyond the searched zone, so it may not stay at the interface.", "r²SCAN": -1.34, "PBEsol": -1.17, "RPBE": -1.29}], "agreement": {"margin": 0.05, "all methods": {"on_each_member's_sign": {"agree": 3, "disagree": 0}, "on_each_pair's_order": {"agree": 3, "disagree": 0}}, "PBEsol against r²SCAN": {"on_each_member's_sign": {"agree": 3, "disagree": 0}, "on_each_pair's_order": {"agree": 3, "disagree": 0}, "mean_difference": 0.0867, "mean_absolute_difference_as_percent_of_the_mean_size": 6.0, "mean_absolute_difference_in_changes_between_members_as_percent_of_their_mean_size": 9.3}, "RPBE against r²SCAN": {"on_each_member's_sign": {"agree": 3, "disagree": 0}, "on_each_pair's_order": {"agree": 3, "disagree": 0}, "mean_difference": 0.1, "mean_absolute_difference_as_percent_of_the_mean_size": 6.9, "mean_absolute_difference_in_changes_between_members_as_percent_of_their_mean_size": 10.6}}}, {"quantity": "activation energy in the easiest direction less the perfect crystal's, in eV", "methods_and_checks": ["r²SCAN forms and saddles in the DFT code, from a learned potential's search, with the other methods as single points on those structures, scaled to their own lattices. They're at 0 K, with one defect in a small periodic cell. Each activation energy counts from the lowest state in its own cell, so an interface that binds the mover can have a higher one than the crystal and still carry more. H, B, C, N and O were made to travel only as interstitials. Guests weren't tried inside the liner or cap. This sort missed its lab check, of activation energies along wires' interfaces. Differences between liners or caps were off by 0.39 eV, or 128% of their measured size. Real liners and caps are often amorphous, and ours are crystals."], "members": [{"member": "coincidence interface of Mo(001) with TiN(001)", "note": "For Ag as an interstitial, or on a site beside an interstitial Mo atom, at the interface: at its highest point in either direction the two sides have sheared by 0.4 Å, which one defect couldn't do to a wide interface, so that barrier may depend on the cell's width.", "r²SCAN": -0.72, "PBEsol": -0.48, "RPBE": -0.64}, {"member": "coincidence interface of Mo(110) with Ti-terminated TiN(111)", "note": "For Ag as an interstitial, or on a site beside an interstitial Mo atom, at the interface: in this narrow cell it can travel through its periodic image, by a closed row of displaced atoms or by leaving a part of itself behind, which is no lone defect's route. Such forms, and the hops whose proposed paths do so, were set aside. ", "r²SCAN": -0.04, "PBEsol": -0.05, "RPBE": -0.04}, {"member": "coincidence interface of Mo(110) with β-Si3N4(0001)", "note": "For Ag as an interstitial, or on a site beside an interstitial Mo atom, at the interface: it probably lies lower just beyond the searched zone, so it may not stay at the interface.", "r²SCAN": 0.12, "PBEsol": 0.05, "RPBE": 0.2}], "agreement": {"margin": 0.05, "all methods": {"on_each_member's_sign": {"agree": 1, "disagree": 0, "too_close_to_tell": 2}, "on_each_pair's_order": {"agree": 3, "disagree": 0}}, "PBEsol against r²SCAN": {"on_each_member's_sign": {"agree": 1, "disagree": 0, "too_close_to_tell": 2}, "on_each_pair's_order": {"agree": 3, "disagree": 0}, "mean_difference": 0.0533, "mean_absolute_difference_as_percent_of_the_mean_size": 36.4, "mean_absolute_difference_in_changes_between_members_as_percent_of_their_mean_size": 36.9}, "RPBE against r²SCAN": {"on_each_member's_sign": {"agree": 2, "disagree": 0, "too_close_to_tell": 1}, "on_each_pair's_order": {"agree": 3, "disagree": 0}, "mean_difference": 0.0533, "mean_absolute_difference_as_percent_of_the_mean_size": 18.2, "mean_absolute_difference_in_changes_between_members_as_percent_of_their_mean_size": 9.5}}}, {"quantity": "activation energy of that mover's dilute flux in the easiest direction less the perfect crystal's, in eV (with the segregation energy counted)", "methods_and_checks": ["r²SCAN forms and saddles in the DFT code, from a learned potential's search, with the other methods as single points on those structures, scaled to their own lattices. They're at 0 K, with one defect in a small periodic cell. Each activation energy counts from the lowest state in its own cell, so an interface that binds the mover can have a higher one than the crystal and still carry more. H, B, C, N and O were made to travel only as interstitials. Guests weren't tried inside the liner or cap. This sort missed its lab check, of activation energies along wires' interfaces. Differences between liners or caps were off by 0.39 eV, or 128% of their measured size. Real liners and caps are often amorphous, and ours are crystals."], "members": [{"member": "coincidence interface of Mo(001) with TiN(001)", "note": "For Ag as an interstitial, or on a site beside an interstitial Mo atom, at the interface: at its highest point in either direction the two sides have sheared by 0.4 Å, which one defect couldn't do to a wide interface, so that barrier may depend on the cell's width.", "r²SCAN": -3.02, "PBEsol": -2.71, "RPBE": -2.73}, {"member": "coincidence interface of Mo(110) with Ti-terminated TiN(111)", "note": "For Ag as an interstitial, or on a site beside an interstitial Mo atom, at the interface: in this narrow cell it can travel through its periodic image, by a closed row of displaced atoms or by leaving a part of itself behind, which is no lone defect's route. Such forms, and the hops whose proposed paths do so, were set aside. ", "r²SCAN": -0.73, "PBEsol": -0.73, "RPBE": -0.7}, {"member": "coincidence interface of Mo(110) with β-Si3N4(0001)", "note": "For Ag as an interstitial, or on a site beside an interstitial Mo atom, at the interface: it probably lies lower just beyond the searched zone, so it may not stay at the interface.", "r²SCAN": -1.21, "PBEsol": -1.12, "RPBE": -1.09}], "agreement": {"margin": 0.05, "all methods": {"on_each_member's_sign": {"agree": 3, "disagree": 0}, "on_each_pair's_order": {"agree": 3, "disagree": 0}}, "PBEsol against r²SCAN": {"on_each_member's_sign": {"agree": 3, "disagree": 0}, "on_each_pair's_order": {"agree": 3, "disagree": 0}, "mean_difference": 0.133, "mean_absolute_difference_as_percent_of_the_mean_size": 8.1, "mean_absolute_difference_in_changes_between_members_as_percent_of_their_mean_size": 13.5}, "RPBE against r²SCAN": {"on_each_member's_sign": {"agree": 3, "disagree": 0}, "on_each_pair's_order": {"agree": 3, "disagree": 0}, "mean_difference": 0.147, "mean_absolute_difference_as_percent_of_the_mean_size": 8.9, "mean_absolute_difference_in_changes_between_members_as_percent_of_their_mean_size": 11.4}}}]}